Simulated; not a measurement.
{"formula": "Ca5Ga2P6", "space_group": "Pbam", "property": "Bader charges", "method": {"name": "r²SCAN, with Bader's analysis of the density", "program": "our DFT code", "known_error": "In our tests on over 100 crystals, our DFT code's and VASP's mean charges of an element differed by 0.01 e in the median, and by about 0.3 e at most, in perchlorates, where our DFT code's match a calculation with all the electrons."}, "notes": ["Sites are numbered by element in the order of the structure's list, and are given only where an element's atoms differ by 0.05 e or more.", "A Bader charge is not an oxidation state: in a salt it's usually smaller, and in an alloy it also counts how the atoms share the space.", "Our own script averages the atoms' charges, and gives any maximum of the density on a bond between two like atoms of a non-metal or metalloid to those atoms."], "structure": {"cell": {"a": 11.118, "b": 12.781, "c": 4.01}, "sites": [["Ca", "2a", 0, 0, 0], ["Ca", "4g", 0.0866, 0.2547, 0], ["Ca", "4g", 0.177, 0.5133, 0], ["Ga", "4h", 0.174, 0.7124, 0.5], ["P", "4g", 0.161, 0.8158, 0], ["P", "4h", 0.0153, 0.413, 0.5], ["P", "4h", 0.1569, 0.1002, 0.5]], "relaxed_in": "r²SCAN", "starting_structure": "a guess, made by putting other elements into another crystal's structure, and relaxing or resizing it with learned potentials"}, "values": {"mean_charges_e": {"Ca": 1.43, "Ga": 0.69, "P": -1.42}, "charges_of_unlike_sites_e": {"P1": -1.35, "P2": -1.22, "P3": -1.69}, "mean_basin_volumes_Å3": {"Ca": 13.6, "Ga": 15.6, "P": 31.0}}, "ground_state": {"method": "r²SCAN", "program": "our DFT code", "energy_above_hull_meV_per_atom": 0, "magnetic_order": "none"}, "notes_on_the_results": {"notes": ["The remaining notes are on the crystal's structure and ground state.", "At its size, the gap in r²SCAN is typically 20 to 40% too narrow, by our tests, and can be under half the real one."]}, "run_times": {"this_property": ["Our DFT code, r²SCAN single point with Bader charges (26 atoms, 84 k-points): 18 s on 16 vCPUs (AMD EPYC)."]}}